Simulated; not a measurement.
{"material": "F-43m CdS(100) on P4/nmm AcOCl(001)", "family": "junctions of semiconductors and insulators", "design": {"substrate": "AcOCl", "film": "CdS F-43m", "fit": 1}, "method": "One abrupt interface between two stoichiometric slabs in vacuum, at 0 K, with the film strained to the substrate. Indices are on the axes of each space group's standard setting. Each crystal was relaxed beforehand in r²SCAN+rVV10 in VASP. The learned potential PET-MAD ranked its faces and endings, and with D3 chose the arrangement, and but for magnetic metals and some other magnets set the film's thinning and inner displacements and each slab's far face, which DFT holds as they are. r²SCAN+rVV10 in our DFT code (PAW, 480 eV, dipole correction) relaxed up to 6 Å on each side of the interface, and the same atoms of each slab alone, for up to three pairs of endings. The values are those of the pair with the highest work of separation less the cost of its two cuts, which is the potential's less what the bare slabs gain in DFT. Band edges are those of the unstrained bulk crystals in HSE06, plus any spin–orbit shift from r²SCAN in VASP, lined up by the atoms' potentials in each slab's middle, and followed to the interface along any field there.", "check_against_measurements": {"summary": "The valence offsets were compared with published measurements on 103 pairs, whatever face was measured, and the conduction offsets on 40, many of them derived from measured gaps. They were 0.91 and 0.93 eV off (root mean square). Half of the valence offsets were within 0.38 eV, but 19 missed by over 1 eV, and the worst by 3.9 eV. Sorted afterwards, those with a face that is said to be made neutral by a partly filled plane, or with a warning of a field, did no better than predicting no change, and those with a gap of over 6 eV were about 1.2 eV off. The work and the dipole are unchecked. About a fifth of the library was added after this comparison: most of its magnets, ordered alloys and semimetals, every crystal of over 24 atoms, and those with Pr, Nd or a noble gas.", "properties": {"valence offset": {"bar": "missed, with a mean error in a change of 0.92 eV, against a bar of 0.35 and 1.76 for predicting no change", "least_change_taken_as_resolved": "0.95 eV"}, "conduction offset": {"bar": "missed, with a mean error in a change of 0.70 eV, against a bar of 0.35 and 1.42 for predicting no change", "least_change_taken_as_resolved": "0.95 eV"}}}, "known_limit": "Our DFT code often warns that a k-mesh, which is shifted off Γ, lacks the crystal's symmetry. For 107 bulk crystals with that warning, the HSE06 gaps were within 0.1 eV of VASP's. Its effect on the slabs is untested.", "warnings": ["Nothing tests how far the two crystals would react in time, or whether this interface could be grown. Other faces, endings or oxygen contents can give very different values."], "caution": "Some of these results are doubtful; see the notes after them.", "substrate": {"formula": "AcOCl", "space_group": "P4/nmm", "lattice_lengths_A": [4.239, 4.239, 7.088], "face": "(001)", "cells_in_the_ending": 1, "outer_planes_before_relaxing": "Cl, Ac at 1.3 Å, O₂ at 2.6 Å", "on_the_relaxed_bare_face": "each element's outermost atom lies at a depth of 0.0 Å for Cl, 1.4 Å for Ac and 2.7 Å for O", "hse06_gap_eV": 5.69, "r2scan_rvv10_gap_without_spin_orbit_coupling_eV": 4.69, "spin_orbit_coupling_included": true, "bare_ionisation_energy_eV": 7.68, "bare_electron_affinity_eV": 1.99}, "film": {"formula": "CdS", "space_group": "F-43m", "lattice_lengths_A": [5.862, 5.862, 5.862], "face": "(100)", "cells_in_the_ending": 2, "outer_planes_before_relaxing": "Cd, S₂ at 1.5 Å, Cd₂ at 2.9 Å", "on_the_relaxed_bare_face": "each element's outermost atom lies at a depth of 0.0 Å for Cd and 0.2 Å for S", "note": "The lattice lengths are the unstrained crystal's, and the bare levels the strained film's.", "hse06_gap_eV": 2.11, "r2scan_rvv10_gap_without_spin_orbit_coupling_eV": 1.5, "spin_orbit_coupling_included": true, "bare_ionisation_energy_eV": 6.27, "bare_electron_affinity_eV": 4.16}, "fit": "2 cells of CdS(100) on 2 of AcOCl(001), with [001] along [110], in 35.9 Å² and 68 atoms; the film is strained by +2.3% and +2.3% in the plane and −3.7% along its normal", "values": {"valence_offset_eV": 1.22, "conduction_offset_eV": -2.36, "work_of_separation_J_per_m2": 0.62, "shortest_distance_across_A": 2.83, "interface_dipole_eV": -0.19, "alignment": "straddling (type I), with the lower conduction edge in CdS and the higher valence edge in CdS"}, "standard_errors": {}, "definitions": {"valence_offset_eV": "The film's valence edge less the substrate's.", "conduction_offset_eV": "The film's conduction edge less the substrate's.", "work_of_separation_J_per_m2": "The energy to part the interface into two relaxed slabs, with the film still strained.", "shortest_distance_across_A": "The shortest distance between an atom of the substrate and one of the film.", "interface_dipole_eV": "How far joining raises the film's levels against the substrate's, from where a common vacuum level puts them."}, "search": ["the learned potential PET-MAD, with D3's dispersion, relaxed 32 placings of 2 pairs of endings, and has a work of separation of 0.91 J/m² for this one", "AcOCl ends, before relaxing and in one cell of its face, in Cl, Ac at 1.3 Å, O₂ at 2.6 Å", "CdS(100) is made neutral by a partly filled outer plane, and ends, before relaxing and in 2 cells of its face, in Cd, S₂ at 1.5 Å, Cd₂ at 2.9 Å"], "other_endings": ["in the same DFT with CdS ending in S, Cd₂ at 1.5 Å, S₂ at 2.9 Å, which ranks 0.52 J/m² behind: valence offset +0.97 eV, conduction offset −2.61 eV, dipole +1.11 eV and work of separation 0.40 J/m², with a bare ionisation energy of 7.82 eV for CdS and Cd–Cl nearest across (its joined cell's furthest atom, of S, moved 1.02 Å)"], "bonding": "shortest distance across 2.83 Å (Cd–Cl, the film's atom first); contacts within 1.17 times their covalent radii and 0.7 Å of both atoms' shortest: Cd–Cl 5.6 per nm² at 2.83–2.84 Å, S–Ac 5.6 per nm² at 3.47 Å", "structure": {"cell_A": [[4.239, 4.239, 0.0], [-4.239, 4.239, 0.0], [0.0, 0.0, 56.0]], "symbols": "Cl Ac O O Ac Cl Cl Ac O O Ac Cl Cl Ac O O Ac Cl Cl Ac O O Ac Cl Cl Ac O O Ac Cl Cl Ac O O Ac Cl Cd S S Cd Cd S S Cd Cd S S Cd Cd S S Cd Cd S S Cd Cd S S Cd Cd S S Cd Cd S S Cd", "substrate_atoms": 36, "positions_from_the_learned_potential_A": [[-2.13, 4.25, 7.32], [0.0, 2.12, 8.68], [-4.23, 4.24, 9.93], [2.12, 2.12, 9.93], [-2.12, 4.24, 11.19], [0.0, 2.12, 12.5], [-2.12, 4.24, 14.37], [0.0, 2.12, 15.71], [0.0, 0.0, 16.98], [2.12, 2.12, 16.98], [-2.12, 4.24, 18.25], [0.0, 2.12, 19.59], [-2.12, 4.24, 21.46], [-0.0, 2.13, 22.85], [-4.23, 4.24, 24.07], [-2.11, 6.36, 24.05], [-2.14, 4.24, 25.36], [0.0, 2.17, 26.56], [2.11, 4.25, 7.32], [0.0, 6.36, 8.68], [0.01, 4.24, 9.93], [-2.12, 2.12, 9.93], [2.12, 4.24, 11.19], [0.0, 6.36, 12.5], [2.12, 4.24, 14.37], [0.0, 6.36, 15.71], [0.0, 4.24, 16.98], [2.12, 6.36, 16.98], [2.12, 4.24, 18.25], [0.0, 6.36, 19.59], [2.12, 4.24, 21.46], [-0.0, 6.35, 22.85], [0.01, 4.24, 24.05], [-2.11, 2.12, 24.05], [2.14, 4.24, 25.36], [0.0, 6.31, 26.56], [-0.01, 0.02, 48.68], [-0.01, 2.34, 48.51], [-0.0, 6.16, 48.53], [2.11, 6.36, 47.08], [2.12, 2.12, 47.09], [-2.14, 4.25, 45.65], [2.13, 4.24, 45.65], [4.24, 4.24, 44.25], [-0.0, 4.24, 44.25], [-0.0, 2.12, 42.84], [-0.0, 6.36, 42.84], [2.12, 6.36, 41.43], [2.12, 2.12, 41.43], [-2.12, 4.24, 40.02], [2.12, 4.24, 40.02], [4.24, 4.24, 38.61], [-0.0, 4.24, 38.61], [-0.0, 2.12, 37.2], [-0.0, 6.36, 37.2], [2.12, 6.36, 35.79], [2.12, 2.12, 35.79], [-2.12, 4.24, 34.37], [2.12, 4.24, 34.37], [4.24, 4.24, 32.96], [-0.0, 4.24, 32.96], [-0.0, 2.14, 31.52], [0.0, 6.34, 31.52], [2.12, 6.36, 30.15], [-2.12, 6.35, 30.16], [-2.35, 4.24, 28.7], [2.36, 4.24, 28.71], [0.0, 4.22, 28.68]], "relaxed_positions_A": [[-2.13, 4.25, 7.32], [0.0, 2.12, 8.68], [-4.23, 4.24, 9.93], [2.12, 2.12, 9.93], [-2.12, 4.24, 11.19], [0.0, 2.12, 12.5], [-2.12, 4.24, 14.37], [0.0, 2.12, 15.71], [0.0, 0.0, 16.98], [2.12, 2.12, 16.98], [-2.12, 4.24, 18.25], [0.0, 2.12, 19.59], [-2.12, 4.24, 21.46], [0.0, 2.13, 22.79], [-4.24, 4.24, 24.07], [-2.12, 6.36, 24.06], [-2.13, 4.24, 25.33], [-0.0, 2.2, 26.65], [2.11, 4.25, 7.32], [0.0, 6.36, 8.68], [0.01, 4.24, 9.93], [-2.12, 2.12, 9.93], [2.12, 4.24, 11.19], [0.0, 6.36, 12.5], [2.12, 4.24, 14.37], [0.0, 6.36, 15.71], [0.0, 4.24, 16.98], [2.12, 6.36, 16.98], [2.12, 4.24, 18.25], [0.0, 6.36, 19.59], [2.12, 4.24, 21.46], [0.0, 6.35, 22.79], [0.0, 4.24, 24.05], [-2.12, 2.12, 24.06], [2.13, 4.24, 25.33], [-0.0, 6.28, 26.65], [-0.0, 0.02, 48.74], [-0.0, 2.35, 48.57], [0.0, 6.16, 48.58], [2.11, 6.36, 47.14], [2.12, 2.12, 47.14], [-2.13, 4.25, 45.71], [2.13, 4.24, 45.7], [4.24, 4.24, 44.31], [-0.0, 4.24, 44.31], [-0.0, 2.12, 42.9], [-0.0, 6.36, 42.9], [2.12, 6.36, 41.49], [2.12, 2.12, 41.49], [-2.12, 4.24, 40.08], [2.12, 4.24, 40.08], [4.24, 4.24, 38.66], [-0.0, 4.24, 38.66], [-0.0, 2.12, 37.25], [-0.0, 6.36, 37.25], [2.12, 6.36, 35.84], [2.12, 2.12, 35.84], [-2.12, 4.24, 34.43], [2.12, 4.24, 34.43], [4.24, 4.24, 33.02], [-0.0, 4.24, 33.02], [-0.0, 2.14, 31.62], [-0.0, 6.34, 31.62], [2.12, 6.36, 30.19], [-2.12, 6.36, 30.19], [-2.37, 4.24, 28.78], [2.37, 4.24, 28.79], [-0.0, 4.23, 28.62]], "largest_force_eV_per_A": 0.026}, "notes_on_the_results": {"warnings": ["CdS's bare levels, and so the dipole, are those of its partly filled plane, and may be far from a real surface's. So may the line-up, where the crystals hardly bond.", "The joined cell has rearranged, moving an atom of Cd in CdS by 1.2 Å, and another search could end elsewhere.", "Alone, the slab of CdS has rearranged, moving an atom of Cd by 1.2 Å, much as in the joined cell. Its bare levels are that slab's, and the work is measured against it."]}, "run_times": ["structure search with the learned potential PET-MAD and D3 (68 atoms): 123 s on 16 vCPUs (AMD EPYC).", "r²SCAN+rVV10 potentials and edges of a bulk crystal in our DFT code (6 atoms): 10 s on 16 vCPUs (AMD EPYC).", "HSE06 band edges of a bulk crystal in our DFT code (6 atoms): 66 s on 16 vCPUs (AMD EPYC).", "r²SCAN+rVV10 potentials and edges of a bulk crystal in our DFT code (2 atoms): 13 s on 16 vCPUs (Intel Xeon).", "HSE06 band edges of a bulk crystal in our DFT code (2 atoms): 7 s on 16 vCPUs (Intel Xeon).", "r²SCAN+rVV10 relaxation of a slab in our DFT code, 4 runs (36 to 68 atoms): 71 to 3,826 s each on 16 vCPUs (AMD EPYC).", "r²SCAN+rVV10 single point of a slab in our DFT code, 3 runs (36 to 68 atoms): 60 to 335 s each on 16 vCPUs (AMD EPYC, Intel Xeon).", "r²SCAN+rVV10 relaxation of a slab in our DFT code, 2 runs (32 atoms): 24 to 35 s each on 16 vCPUs (AMD EPYC).", "r²SCAN+rVV10 single point of a slab in our DFT code, 2 runs (32 atoms): 24 to 25 s each on 16 vCPUs (AMD EPYC)."]}